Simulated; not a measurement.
{"formula": "CaZr4S8", "space_group": "R-3m", "property": "orbital make-up of the electronic states", "method": {"name": "r²SCAN, with Löwdin's projections of the states", "program": "our DFT code", "known_error": "In our tests on 61 crystals, our DFT code and VASP agreed within 0.05 eV on a centre and 1 point on a share nine times in ten, but another choice of orbitals often changes a share by 10 to 60% of itself, and typically moves a centre by 0.1 eV, or by 0.3 for an early metal's d and 0.7 for a metal's p."}, "notes": ["Our DFT code projects the states on free atoms' orbitals, made orthogonal by Löwdin's method, and our own script averages over energy, so counts and shares are approximate.", "A shell's centre is the mean energy of the middle 80% of its filled states, over all its element's atoms, and its marks are the means around their 10% and 90% points. Its count includes its share of the bonds, so a formally empty shell has one too.", "Energies are from the Fermi level, and states are counted down to −17 eV. A shell may have gaps between its marks, so its centre is a mean and needn't be a level. Weight in a distant band can pull a mark far out, and the centre too.", "Densities of states are of both spins, and are converged to about 5%, except beside narrow peaks and in dips. Those at the Fermi level are averaged over about 0.1 eV, so beside a steep edge they take in its tail.", "The rest of the states lies in shells that aren't named, such as most elements' outer s, or in no orbital, as between the atoms. Most metals' empty p shells aren't projected on, so their neighbours' counts and shares take in part of that weight.", "The empty d shell of Ca is projected on for the shares, and not for the counts.", "The d shell of Ca is wide enough to take in part of the neighbours' states, so its weight at the Fermi level can be too high."], "values": {"filled_shells": {"Zr 4d": {"electrons_per_atom": 2.7, "centre_eV": null, "lower_mark_eV": null, "upper_mark_eV": -0.8}, "S 3p": {"electrons_per_atom": 4.7, "centre_eV": -3.99, "lower_mark_eV": -5.4, "upper_mark_eV": -2.5}}, "states_at_the_fermi_level_per_eV_per_atom": 0.36, "mean_states_per_eV_per_atom_in_ranges_from_the_fermi_level": {"−1.5 to 0 eV": 0.1, "−0.3 to 0 eV": 0.36, "0 to 0.3 eV": 0.37, "0 to 1.5 eV": 0.52}, "shares_at_the_fermi_level_percent": {"Zr 4d": 74, "S 3p": 17, "Ca 3d": 3, "the rest": 6}, "states_at_the_fermi_level_per_eV_per_atom_of_its_element": {"Ca 3d": 0.15, "Zr 4d": 0.87, "S 3p": 0.1}}, "structure": {"cell": {"a": 7.305, "c": 19.978}, "sites": [["Ca", "3a", 0, 0, 0], ["Zr", "3b", 0, 0, 0.5], ["Zr", "9d", 0.5, 0, 0.5], ["S", "6c", 0, 0, 0.2399], ["S", "18h", 0.1655, 0.8345, 0.5757]], "relaxed_in": "r²SCAN", "starting_structure": "a guess, made by putting other elements into another crystal's structure, and relaxing or resizing it with learned potentials"}, "ground_state": {"method": "r²SCAN", "program": "our DFT code", "energy_above_hull_meV_per_atom": 0, "magnetic_order": "none"}, "notes_on_the_results": {"notes": ["Part of Zr 4d lies far down, among the s bands, which pull its lower mark down to −10.7 eV, and can pull its centre too, which comes out at −4.41 eV, so neither is given as a value.", "Within 1.5 eV of the Fermi level the density of states, per eV and atom and averaged over about 0.1 eV, is highest (0.77) at +0.55 eV. Unaveraged, it is under 0.002, as in a gap or a very light band, from about −1.78 to −0.68 eV."]}, "run_times": {"this_property": ["Our DFT code, r²SCAN single point with density of states, 2 runs (13 atoms, 6×6×6 k-mesh, 11×11×11 k-mesh for the density of states): 20 to 25 s each on 16 vCPUs (AMD EPYC).", "Of these, the runs added for the analysis of the shells (methods run: r²SCAN) used 5.3 vCPU-minutes.", "Of these, the runs added for the analysis of the Fermi level (methods run: r²SCAN) used 6.7 vCPU-minutes.", "A calculation may also rest on runs that weren't added for it."]}}